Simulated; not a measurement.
{"material": "amorphous Al₅₄Sc₂₃Si₂₃ oxide", "family": "silicate, aluminate and oxynitride glasses", "design": {"Al": 54, "Mg": 0, "Sr": 0, "La": 0, "Y": 0, "Sc": 23, "Ta": 0, "Ti": 0, "nitrogen": 0}, "nominal_atomic_percent": {"Al": 20.65, "Sc": 8.79, "Si": 8.79, "O": 61.76}, "method": "One small cell of this glass, which a learned potential quenched from the melt. r²SCAN in the DFT code relaxed the atoms without spin, in a cell whose volume the potential had set, and HSE06 was run on the result. A gap lies between a cell's highest filled and lowest empty levels at Γ, so tail and defect states count. The formation energy is from the elements' crystals and O₂ and N₂ molecules, with no correction. The quench is many orders of magnitude faster than any real melt's, and the glass has no hydrogen or pores, so a deposited film may be denser or lighter. This composition may crystallise or unmix when it is really melted.", "check_against_measurements": "None of these values has been checked against measurements.", "atoms_in_the_cell": {"Al": 17, "O": 50, "Sc": 7, "Si": 7}, "shows_crystalline_order": false, "formation_energy_ev_per_atom": -3.2, "r2scan_gap_ev": 4.312, "hse06_gap_ev": 5.474, "relaxation": {"converged": true, "steps": 6, "energy_change_ev": -0.077, "largest_force_left_ev_per_angstrom": 0.049}, "structure_from_the_learned_potential": {"cubic_cell_side_angstrom": 9.966, "positions_angstrom": {"Al": [[0.906, 1.555, 7.246], [5.38, 4.659, 5.522], [9.731, 1.883, 0.269], [5.598, 1.43, 7.674], [1.981, 4.781, 1.178], [0.742, 4.747, 3.878], [2.181, 6.553, 8.528], [1.51, 9.64, 5.101], [9.561, 1.988, 4.641], [6.947, 6.173, 0.82], [8.025, 3.235, 6.968], [4.338, 1.072, 9.958], [1.994, 1.864, 2.777], [8.525, 5.944, 6.123], [9.462, 4.991, 9.117], [4.917, 8.497, 8.875], [3.17, 3.393, 7.757]], "O": [[3.784, 7.071, 9.22], [0.733, 5.437, 2.237], [8.112, 1.276, 0.682], [4.446, 8.476, 2.586], [0.619, 1.277, 1.681], [6.013, 8.296, 4.601], [5.445, 4.418, 3.793], [3.99, 3.535, 6.119], [6.671, 6.876, 2.441], [2.04, 6.229, 6.891], [1.184, 5.541, 9.675], [3.215, 0.597, 1.374], [0.96, 7.951, 8.794], [2.331, 1.264, 5.877], [2.347, 8.085, 5.076], [5.807, 0.245, 9.057], [8.218, 2.248, 3.553], [6.905, 9.503, 2.38], [2.21, 5.451, 4.431], [5.023, 1.199, 6.031], [5.26, 2.304, 0.969], [0.629, 1.053, 8.968], [6.734, 6.205, 6.009], [2.459, 3.21, 1.684], [3.64, 2.26, 3.788], [9.912, 0.289, 4.322], [9.175, 3.458, 9.823], [3.466, 9.573, 9.141], [4.366, 6.328, 5.595], [8.599, 6.224, 0.097], [9.122, 5.137, 4.622], [8.564, 9.128, 8.367], [3.708, 5.328, 1.21], [9.255, 8.833, 1.241], [9.384, 7.357, 6.581], [2.0, 8.241, 1.544], [6.942, 2.497, 8.118], [5.327, 8.255, 7.191], [0.723, 9.663, 6.782], [8.77, 4.798, 7.491], [2.327, 0.107, 3.521], [1.518, 3.119, 7.687], [5.906, 5.178, 9.638], [0.906, 2.953, 3.917], [9.326, 2.166, 6.379], [6.204, 7.763, 9.952], [3.469, 4.826, 8.632], [4.16, 2.142, 8.498], [6.915, 3.73, 5.716], [7.188, 4.428, 1.668]], "Sc": [[0.191, 7.125, 1.113], [1.68, 9.639, 9.964], [7.479, 4.116, 3.614], [4.449, 3.543, 2.325], [8.749, 0.392, 2.561], [7.025, 3.022, 0.232], [7.532, 9.288, 0.063]], "Si": [[3.052, 9.209, 2.351], [2.659, 6.571, 5.469], [3.762, 1.988, 5.392], [6.039, 8.269, 2.958], [9.813, 8.515, 7.595], [4.373, 5.595, 9.699], [5.633, 7.432, 5.887]]}}, "structure_relaxed_by_dft": {"cubic_cell_side_angstrom": 9.966, "positions_angstrom": {"Al": [[0.912, 1.56, 7.248], [5.387, 4.647, 5.502], [9.738, 1.869, 0.275], [5.595, 1.435, 7.675], [1.958, 4.784, 1.189], [0.741, 4.739, 3.888], [2.189, 6.547, 8.536], [1.523, 9.647, 5.097], [9.564, 1.982, 4.645], [6.948, 6.186, 0.833], [8.021, 3.222, 6.972], [4.357, 1.085, 9.961], [1.976, 1.849, 2.763], [8.524, 5.933, 6.129], [9.459, 4.988, 9.127], [4.929, 8.497, 8.879], [3.176, 3.404, 7.75]], "O": [[3.774, 7.086, 9.262], [0.715, 5.445, 2.244], [8.112, 1.281, 0.701], [4.431, 8.447, 2.548], [0.614, 1.239, 1.681], [5.968, 8.309, 4.594], [5.458, 4.402, 3.775], [4.003, 3.52, 6.12], [6.66, 6.872, 2.457], [2.048, 6.265, 6.891], [1.183, 5.531, 9.673], [3.231, 0.602, 1.363], [0.955, 7.951, 8.81], [2.341, 1.269, 5.876], [2.356, 8.085, 5.04], [5.807, 0.253, 9.062], [8.227, 2.252, 3.552], [6.868, 9.518, 2.389], [2.208, 5.441, 4.44], [5.035, 1.188, 6.027], [5.265, 2.331, 0.978], [0.649, 1.067, 8.968], [6.738, 6.205, 5.975], [2.438, 3.207, 1.678], [3.638, 2.26, 3.785], [9.913, 0.285, 4.321], [9.196, 3.45, 9.83], [3.476, 9.596, 9.1], [4.365, 6.31, 5.59], [8.611, 6.231, 0.101], [9.117, 5.12, 4.63], [8.574, 9.133, 8.36], [3.69, 5.308, 1.211], [9.19, 8.787, 1.277], [9.386, 7.349, 6.581], [1.978, 8.28, 1.539], [6.948, 2.494, 8.134], [5.323, 8.222, 7.193], [0.728, 9.655, 6.779], [8.757, 4.79, 7.502], [2.332, 0.114, 3.515], [1.524, 3.132, 7.662], [5.895, 5.196, 9.671], [0.904, 2.943, 3.909], [9.336, 2.17, 6.38], [6.216, 7.784, 9.964], [3.466, 4.846, 8.621], [4.16, 2.154, 8.504], [6.922, 3.729, 5.719], [7.236, 4.428, 1.66]], "Sc": [[0.194, 7.156, 1.094], [1.716, 9.654, 9.934], [7.486, 4.111, 3.612], [4.425, 3.546, 2.33], [8.713, 0.38, 2.585], [7.041, 3.013, 0.268], [7.548, 9.299, 0.045]], "Si": [[3.053, 9.217, 2.344], [2.664, 6.576, 5.459], [3.775, 1.979, 5.385], [6.021, 8.269, 2.954], [9.817, 8.515, 7.591], [4.363, 5.605, 9.713], [5.631, 7.417, 5.88]]}}, "run_times": ["a learned potential's quench at 7 K/ps in LAMMPS, 4 melts to a run, 4 runs (400 atoms): 3,235 to 3,305 s each on 4 vCPUs (Intel Xeon).", "a learned potential's quench of 6 small cells in LAMMPS (81 atoms): 215 s on 4 vCPUs (Intel Xeon).", "r²SCAN relaxation, 6 runs (81 atoms): 21 to 32 s each on 16 vCPUs (AMD EPYC, Intel Xeon).", "r²SCAN single point, 6 runs (81 atoms): 5 to 10 s each on 16 vCPUs (AMD EPYC, Intel Xeon).", "HSE06 single point, 6 runs (81 atoms): 11 to 21 s each on 16 vCPUs (AMD EPYC, Intel Xeon)."]}